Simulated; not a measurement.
{"formula": "RbLaNb6Cl18", "space_group": "R3", "property": "Bader charges", "method": {"name": "r²SCAN+rVV10, with Bader's analysis of the density", "program": "our DFT code", "known_error": "In our tests on over 100 crystals, our DFT code's and VASP's mean charges of an element differed by 0.01 e in the median, and by about 0.3 e at most, in perchlorates, where our DFT code's match a calculation with all the electrons."}, "notes": ["Sites are numbered by element in the order of the structure's list, and are given only where an element's atoms differ by 0.05 e or more.", "A Bader charge is not an oxidation state: in a salt it's usually smaller, and in an alloy it also counts how the atoms share the space.", "Our own script averages the atoms' charges, and gives any maximum of the density on a bond between two like atoms of a non-metal or metalloid to those atoms.", "The remaining notes are on the crystal's structure and ground state.", "The gap of a halide in r²SCAN+rVV10 is typically 25 to 35% too narrow, by our tests."], "structure": {"cell": {"a": 9.336, "c": 25.817}, "sites": [["Rb", "3a", 0, 0, -0.0005], ["La", "3a", 0, 0, 0.2756], ["Nb", "9b", 0.0342, 0.1946, 0.8234], ["Nb", "9b", 0.1743, 0.7024, 0.3984], ["Cl", "9b", 0.0371, 0.262, 0.2155], ["Cl", "9b", 0.0418, 0.2295, 0.6684], ["Cl", "9b", 0.0632, 0.2483, 0.4443], ["Cl", "9b", 0.1109, 0.7058, 0.0062], ["Cl", "9b", 0.148, 0.7289, 0.7774], ["Cl", "9b", 0.1442, 0.7075, 0.5531]], "relaxed_in": "r²SCAN+rVV10", "starting_structure": "a guess, made by putting other elements into another crystal's structure, and relaxing or resizing it with learned potentials"}, "values": {"mean_charges_e": {"Rb": 0.89, "La": 2.13, "Nb": 1.39, "Cl": -0.63}, "charges_of_unlike_sites_e": {"Cl1": -0.68, "Cl2": -0.61, "Cl3": -0.57, "Cl4": -0.71, "Cl5": -0.6, "Cl6": -0.61}, "mean_basin_volumes_Å3": {"Rb": 27.5, "La": 20.8, "Nb": 13.7, "Cl": 27.8}}, "ground_state": {"method": "r²SCAN+rVV10", "program": "our DFT code", "energy_above_hull_meV_per_atom": 0, "magnetic_order": "none"}, "notes_on_the_results": {"notes": ["The basins leave out 3% of the cell, where the density is under 0.001 electrons per bohr³."]}, "run_times": {"this_property": ["Our DFT code, r²SCAN+rVV10 single point with Bader charges (26 atoms, 4×4×4 k-mesh): 23 s on 16 vCPUs (AMD EPYC)."]}}